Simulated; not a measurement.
{"reaction": "Ti(CH3)Cl3 + SiCl4 → TiCl4 + SiCl3CH3", "what": "Exchange of ligands in the gas: CH3 on Ti changes places with Cl on the Si of SiCl4.", "about": "One reaction of two uncharged molecules in the gas. The first is a precursor for atomic layer or chemical vapour deposition, a fragment of one or the product of its earlier exchanges, and the other a co-reactant, etchant, by-product or radical that it may meet. Such reactions run where doses overlap, and are only analogues of those on a surface. The reaction was listed by rule, so the same pair may react faster in another way, and its molecules may never have been made. Each is taken as a monomer, though some, such as BH3 and many of Al's, dimerise. Formulas show which atoms are joined, and no multiple bonds.", "method": {"program": "PySCF 2.15.1, in Gaussian basis sets with density fitting. Elements beyond Kr have scalar-relativistic core potentials, and lighter ones no relativity.", "search": "The learned potential OrbMol-v2 searched each molecule's shapes, conformers and spins. It sought the path from random guesses with the bonds half made, and by drawing the free molecules together, and followed each saddle down on both sides. Isomers of one complex are taken to interconvert freely.", "structures": "The lowest few forms of each molecule and the lowest path's saddles were relaxed in ωB97X-D3(BJ), in def2-TZVP with def2-SVP on C and H. So were that path's intermediates, and the reactants' complex and the deepest one where the potential binds them by over 34 kJ/mol, in one whole spin. That functional also gave the harmonic vibrations (by finite differences), the dipoles, the Mayer bond orders and the Hirshfeld charges, whose free atoms are spherical, spin-restricted Hartree–Fock ones.", "energies": "Single points on those structures in def2-TZVPD, with no counterpoise correction. ωB97M-V is the main method, and each molecule has the spin that is lowest in it. Open shells are unrestricted, and so is a singlet saddle, pair's complex or molecule with a partly filled d shell, where ωB97X-D3(BJ) finds that lower. Those states were tested for stability only in that functional, from which the others start. The d⁰ molecules of Cr, Ru and Os were tested too, unless a doubt says otherwise, but are taken as open shells only where all four functionals prefer that by 8 kJ/mol or more, since exact exchange favours it. Other singlet molecules are restricted and untested. r²SCAN has no exact exchange, and usually puts barriers too low. Spin–orbit coupling is left out, but for the levels of free O, OH and halogen atoms, which are from separate first-order PBE0 runs in our DFT code.", "CCSD(T)": "On restricted Hartree–Fock orbitals with a frozen core, in def2-TZVPP, plus MP2's change on going to def2-QZVPP. It isn't extrapolated to a complete basis. Transition metals' outer s and p shells, and the d shells of Ga to Br and In to I, are correlated in these valence bases with no counterpoise correction, which overbinds their saddles and complexes (by up to 26 kJ/mol, or 39%, in a few tests in MP2).", "thermal_terms": "Ideal gases at 1 bar, of rigid rotors with unscaled harmonic vibrations, each in one conformer. The entropy of modes under about 100 cm⁻¹ is damped by Grimme's formula. All the methods share these terms.", "rates": "Transition-state theory from the free reactants over each saddle, with Eckart's tunnelling. That is in series with their meeting, as hard spheres 5 Å across, and with the products' parting, by detailed balance with such a meeting (or for a single product, with its falling apart at kT/h). They're forward rates, in the limit of high pressure, with any complex in a steady state. An error of 10 kJ/mol changes one eightfold at 300 °C. The shared entropies' error can be tenfold too, and isn't in the spread."}, "known_errors": ["Against measurements on small molecules, ωB97M-V missed three of our five marks. Its reaction enthalpies are off by 7 kJ/mol on average (8%) in 27 cases with no transition metal, which passed, and by 20 (24%) in 14 with one, which missed. Its 16 rates of abstraction are off threefold on average, which passed. Its 12 other rates are off twentyfold, and their changes between like cases by 106%, which missed. The worst are its only two of transition metals: Ti(NMe2)4 with NH3 is ten million times too slow, for no known reason, and Fe(CO)4 with H2, which changes spin, 20,000 times too fast. Its 20 activation energies are off by 7 kJ/mol (42%), which missed. In that order CCSD(T), which lacks that Ti case, is off by 6%, 16%, elevenfold, eightfold and 21%. Four more cases have no calculated rate. Nearly all the rates are of silanes and germanes, and none is of Mo, W, Ru, Rh or Ir, nor of an exchange between centres, a silylation, an addition to an oxo or a transfer of O.", "In 47 random cases with a rate, most of them small, a separate search from other random starts gave one over ten times higher in 1 (2%), by 300,000 times, and over ten times lower in 2.", "DFT refines only the potential's lowest saddle for a stage, unless that fails. "], "molecules": {"Ti(CH3)Cl3": {"spin": "singlet", "reacting_bonds": ["Ti–C 2.01 Å, order 1.20"], "dipole_D": 1.74, "symmetry_number": 3}, "SiCl4": {"spin": "singlet", "reacting_bonds": ["Si–Cl 2.02 Å, order 1.25"], "charges_e": ["Si +0.34"], "dipole_D": 0.01, "symmetry_number": 12}, "TiCl4": {"spin": "singlet", "reacting_bonds": ["Ti–Cl 2.16 Å, order 1.20"], "dipole_D": 0.0, "symmetry_number": 12}, "SiCl3CH3": {"spin": "singlet", "reacting_bonds": ["Si–C 1.84 Å, order 1.18"], "charges_e": ["Si +0.36"], "dipole_D": 2.03, "symmetry_number": 3}}, "reaction_enthalpy_at_298_K_kJ_mol": {"ωB97M-V": -78.1, "PW6B95-D3(BJ)": -86.5, "PBE0-D3(BJ)": -88.3, "r²SCAN-D4": -94.5, "CCSD(T)": -87.3, "range": "16.4 kJ/mol, 19% of their mean size", "signs": "agree"}, "of_which_zero_point_kJ_mol": 5.0, "reaction_entropy_at_298_K_J_mol_K": -4.5, "ωB97M-V_reaction_free_energy_at_1_bar_kJ_mol": {"100 °C": -76.4, "200 °C": -75.8, "300 °C": -75.1, "400 °C": -74.4}, "paths": [{"whole_spin": "singlet", "tries": 192, "path": "The lowest found. A lower one may exist.", "stages": [{"saddle_between": "the reactants' complex and the products' complex, by descents in DFT", "imaginary_mode_cm-1": "184i", "enthalpy_over_the_free_reactants_at_298_K_kJ_mol": {"ωB97M-V": 151.2, "PW6B95-D3(BJ)": 125.2, "PBE0-D3(BJ)": 132.8, "r²SCAN-D4": 137.9, "CCSD(T)": 145.8, "range": "26.0 kJ/mol, 19% of their mean size", "signs": "agree"}, "of_which_zero_point_kJ_mol": 7.4, "entropy_at_298_K_J_mol_K": -193.7, "parting": ["Ti–C 2.24 Å, order 0.68", "Si–Cl 2.09 Å, order 0.99"], "forming": ["Ti–Cl 2.65 Å, order 0.38", "Si–C 2.28 Å, order 0.52"], "other_bonds_between_the_two": ["Ti–Si 2.92 Å, order 0.19", "Ti–Cl 2.65 Å, order 0.37"], "charge_on_the_first_reactants_atoms_e": -0.12, "structure_Å": "Ti 0.00 0.00 0.00; C -0.78 -1.30 -1.65; H -1.41 -1.43 -0.75; H -0.45 -2.32 -1.86; H -1.49 -0.96 -2.41; Cl 1.44 1.44 0.80; Cl -1.90 0.98 0.41; Cl 0.02 -1.55 1.52; Cl 2.68 0.44 -3.66; Si 1.03 -0.39 -2.70; Cl 0.16 1.45 -2.22; Cl 2.11 -1.16 -1.09; Cl 0.39 -1.52 -4.28"}]}], "rates": {"°C": [100, 200, 300, 400], "log10_rate_constant_cm3_per_molecule_and_s": {"ωB97M-V": [-37.8, -33.2, -30.2, -28.0], "PW6B95-D3(BJ)": [-34.1, -30.3, -27.8, -26.0], "PBE0-D3(BJ)": [-35.2, -31.1, -28.5, -26.6], "r²SCAN-D4": [-35.9, -31.7, -28.9, -27.0], "CCSD(T)": [-37.0, -32.6, -29.7, -27.6], "range": [3.7, 2.9, 2.4, 2.0]}, "ωB97M-V_log10_chance_per_collision": [-28.1, -23.6, -20.6, -18.5], "ωB97M-V_limited_at_300_°C_by": "a saddle", "ωB97M-V_tunnelling_factor_at_the_highest_saddle": [1.0, 1.0, 1.0, 1.0]}, "run_times": ["search over shapes, conformers and spins, with the learned potential OrbMol-v2, 4 runs (5 to 8 atoms): 10 to 20 s each on 4 vCPUs (AMD EPYC, Intel Xeon).", "ωB97X-D3(BJ) relaxations and vibrations, and single points in four functionals, in PySCF, 4 runs (5 to 8 atoms): 105 to 237 s each on 8 vCPUs (AMD EPYC).", "search for a reaction's path, with the learned potential OrbMol-v2, 2 runs (13 atoms): 225 to 416 s each on 16 vCPUs (AMD EPYC).", "ωB97X-D3(BJ) saddle search and vibrations, and single points in four functionals, in PySCF (13 atoms): 3,889 s on 16 vCPUs (AMD EPYC).", "CCSD(T) in a triple-zeta basis, and MP2 in that and a quadruple-zeta one, in PySCF (13 atoms): 5,234 s on 32 vCPUs (AMD EPYC).", "CCSD(T) in a triple-zeta basis, and MP2 in that and a quadruple-zeta one, in PySCF, 4 runs (5 to 8 atoms): 164 to 796 s each on 8 vCPUs (AMD EPYC)."]}